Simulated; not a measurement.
{"material": "Cmcm Nb₂B₃(010) on P4/nmm NaMgAs(001)", "family": "metals on semiconductors and insulators", "design": {"substrate": "NaMgAs", "film": "Nb2B3", "fit": 1}, "method": "One abrupt interface between two stoichiometric slabs in vacuum, at 0 K, with the film strained to the substrate. Indices are on the axes of each space group's standard setting. Each crystal was relaxed beforehand in r²SCAN+rVV10 in VASP. The learned potential PET-MAD ranked its faces and endings, and with D3 chose the arrangement, and but for magnetic metals and some other magnets set the film's thinning and inner displacements and each slab's far face, which DFT holds as they are. r²SCAN+rVV10 in our DFT code (PAW, 480 eV, dipole correction) relaxed up to 6 Å on each side of the interface, and the same atoms of each slab alone, for up to three pairs of endings. The values are those of the pair with the highest work of separation less the cost of its two cuts, which is the potential's less what the bare slabs gain in DFT. Band edges are those of the unstrained bulk crystals in HSE06, plus any spin–orbit shift from r²SCAN in VASP, lined up by the atoms' potentials in each slab's middle, and followed to the interface along any field there.", "check_against_measurements": {"summary": "The barriers were compared with published measurements on 249 pairs, whatever face was measured and with a pair's two barriers related by its measured gap, and were 0.45 eV off for electrons and 0.53 for holes (root mean square), with the largest misses on wide gaps. Their differences between two substrates under one metal beat predicting none, though for electrons only narrowly without the gaps of over 5 eV, but those between two metals on one substrate didn't: they were 0.44 eV off against 0.38, though 70% of those measured at 0.2 eV or more had the right sign. The works were compared with those of 62 pairs, mostly from liquid drops on ceramics or glass and then raised by 28% (the median by which the solid metals' calculated surface energies exceed their liquids' measured surface tensions), and were 0.76 J/m² too high on average, most of all on nitrides, SiC and diamond, and their differences were worse than predicting none (1.04 against 0.54 J/m²). The dipole is unchecked. Where two metals' barriers were calculated to differ by 0.65 eV or more, the measured difference was typically a third of that, so a ranking of metals is the calculation's, and may not hold in real contacts. The 25 electron barriers that were calculated at 0.6 eV or less, with 1.5 eV or more for holes, were 0.5 eV too low on average. About a fifth of the library was added after this comparison: most of its magnets, ordered alloys and semimetals, every crystal of over 24 atoms, and those with Pr, Nd or a noble gas. Eleven electron barriers with those metals, seven of them Cr's, were then 0.77 eV off, or 0.43 without Cr on BN, which was 2.2 eV too low. Three more were stopped unfinished.", "properties": {"electron barrier": {"bar": "missed, with an error in a change of substrate of 0.63 eV, against a bar of 0.40 and 1.31 for predicting no change", "least_change_taken_as_resolved": "0.65 eV"}, "hole barrier": {"bar": "missed, with an error in a change of substrate of 0.80 eV, against a bar of 0.40 and 1.71 for predicting no change", "least_change_taken_as_resolved": "0.8 eV"}}, "failed": {"a barrier's change between two metals on one substrate": "an error of 0.44 eV, against a bar of 0.40 and 0.38 for predicting no change", "work of separation": "an error in a change of 1.04 J/m², against a bar of 0.45 and 0.54 for predicting no change"}}, "known_limit": "Against measurements of liquid metals on crystals with a gap, this method's works of separation did worse than predicting no change. They are those of ideal, clean faces, and can be many times the measured ones, above all on diamond, SiC and nitrides.", "warnings": ["Nothing tests how far the two crystals would react in time, or whether this interface could be grown. Other faces, endings or oxygen contents can give very different values."], "caution": "Some of these results are doubtful; see the notes after them.", "substrate": {"formula": "NaMgAs", "space_group": "P4/nmm", "lattice_lengths_A": [4.365, 4.365, 7.084], "face": "(001)", "cells_in_the_ending": 1, "outer_planes_before_relaxing": "Na, As at 1.0 Å, Mg₂ at 2.6 Å", "on_the_relaxed_bare_face": "each element's outermost atom lies at a depth of 0.0 Å for Na, 0.9 Å for As and 2.5 Å for Mg", "hse06_gap_eV": 1.76, "r2scan_rvv10_gap_without_spin_orbit_coupling_eV": 1.73, "spin_orbit_coupling_included": true, "bare_ionisation_energy_eV": 3.19, "bare_electron_affinity_eV": 1.44}, "film": {"formula": "Nb2B3", "space_group": "Cmcm", "lattice_lengths_A": [3.302, 19.476, 3.123], "face": "(010)", "cells_in_the_ending": 1, "outer_planes_before_relaxing": "Nb, B at 0.7 Å, B at 1.7 Å, Nb at 2.6 Å", "on_the_relaxed_bare_face": "each element's outermost atom lies at a depth of 0.0 Å for Nb and 0.7 Å for B", "note": "The lattice lengths are the unstrained crystal's, and the bare levels the strained film's.", "bare_work_function_eV": 4.06}, "fit": "9 cells of Nb₂B₃(010) on 5 of NaMgAs(001), with [100] along [120], in 95.3 Å² and 270 atoms; the film is strained by +4.2% and −1.5% in the plane and −0.4% along its normal", "values": {"electron_barrier_eV": -0.19, "hole_barrier_eV": 1.95, "work_of_separation_J_per_m2": 0.73, "shortest_distance_across_A": 2.76, "interface_dipole_eV": 2.82}, "standard_errors": {"electron_barrier_eV": 0.2, "hole_barrier_eV": 0.2, "interface_dipole_eV": 0.2}, "definitions": {"electron_barrier_eV": "The substrate's conduction edge less the Fermi level.", "hole_barrier_eV": "The Fermi level less the substrate's valence edge.", "work_of_separation_J_per_m2": "The energy to part the interface into two relaxed slabs, with the film still strained.", "shortest_distance_across_A": "The shortest distance between an atom of the substrate and one of the film.", "interface_dipole_eV": "How far joining raises the film's levels against the substrate's, from where a common vacuum level puts them.", "standard_errors": "Rough allowances for tied endings, a field in a slab, charge in r²SCAN's bands or a semimetal's gap on the k-mesh. They aren't statistical, and leave out the method's own error."}, "search": ["the learned potential PET-MAD, with D3's dispersion, relaxed 32 placings, and has a work of separation of 0.91 J/m² for this one", "NaMgAs ends, before relaxing and in one cell of its face, in Na, As at 1.0 Å, Mg₂ at 2.6 Å", "Nb₂B₃ ends, before relaxing and in one cell of its face, in Nb, B at 0.7 Å, B at 1.7 Å, Nb at 2.6 Å"], "other_endings": [], "bonding": "shortest distance across 2.76 Å (Nb–Na, the film's atom first); contacts within 1.17 times their covalent radii and 0.7 Å of both atoms' shortest: Nb–Na 16.8 per nm² at 2.76–3.44 Å, B–Na 1.0 per nm² at 2.80 Å, Nb–As 5.2 per nm² at 3.01–3.05 Å", "structure": {"cell_A": [[4.365, 8.731, 0.0], [-8.731, 4.365, 0.0], [0.0, 0.0, 51.84]], "symbols": "Na As Mg Mg As Na Na As Mg Mg As Na Na As Mg Mg As Na Na As Mg Mg As Na Na As Mg Mg As Na Na As Mg Mg As Na Na As Mg Mg As Na Na As Mg Mg As Na Na As Mg Mg As Na Na As Mg Mg As Na Na As Mg Mg As Na Na As Mg Mg As Na Na As Mg Mg As Na Na As Mg Mg As Na Na As Mg Mg As Na Nb B B Nb B B Nb B B Nb Nb B B Nb B B Nb B B Nb Nb B B Nb B B Nb B B Nb Nb B B Nb B B Nb B B Nb Nb B B Nb B B Nb B B Nb Nb B B Nb B B Nb B B Nb Nb B B Nb B B Nb B B Nb Nb B B Nb B B Nb B B Nb Nb B B Nb B B Nb B B Nb Nb B B Nb B B Nb B B Nb Nb B B Nb B B Nb B B Nb Nb B B Nb B B Nb B B Nb Nb B B Nb B B Nb B B Nb Nb B B Nb B B Nb B B Nb Nb B B Nb B B Nb B B Nb Nb B B Nb B B Nb B B Nb Nb B B Nb B B Nb B B Nb Nb B B Nb B B Nb B B Nb", "substrate_atoms": 90, "positions_from_the_learned_potential_A": [[-4.37, 6.55, 6.74], [-2.19, 4.37, 7.66], [-4.38, 4.36, 9.21], [-2.19, 6.55, 9.22], [-4.37, 6.55, 10.74], [-2.18, 4.37, 11.76], [-4.37, 6.55, 13.67], [-2.18, 4.37, 14.71], [-4.37, 4.37, 16.26], [-2.18, 6.55, 16.26], [-4.37, 6.55, 17.8], [-2.18, 4.37, 18.84], [-4.37, 6.55, 20.75], [-2.27, 4.46, 21.83], [-4.37, 4.38, 23.53], [-2.2, 6.52, 23.5], [-4.46, 6.53, 25.12], [-1.63, 4.26, 25.52], [-4.37, 10.92, 6.74], [-2.19, 8.73, 7.66], [-4.38, 8.73, 9.21], [-2.19, 10.91, 9.22], [-4.37, 10.92, 10.74], [-2.18, 8.73, 11.76], [-4.37, 10.91, 13.67], [-2.18, 8.73, 14.71], [-4.37, 8.73, 16.26], [-2.18, 10.91, 16.26], [-4.37, 10.91, 17.8], [-2.18, 8.73, 18.84], [-4.37, 10.91, 20.75], [-2.19, 8.74, 22.08], [-4.41, 8.76, 23.51], [-2.17, 10.97, 23.49], [-4.39, 11.03, 25.11], [-2.18, 8.75, 25.64], [-0.01, 2.19, 6.74], [-6.56, 4.37, 7.66], [4.35, 8.73, 9.21], [-6.56, 6.55, 9.22], [-0.01, 2.18, 10.74], [-6.55, 4.37, 11.76], [0.0, 2.18, 13.67], [-6.55, 4.37, 14.71], [0.0, 0.0, 16.26], [-6.55, 6.55, 16.26], [0.0, 2.18, 17.8], [-6.55, 4.37, 18.84], [0.0, 2.18, 20.75], [-6.47, 4.3, 21.83], [4.34, 8.7, 23.16], [-6.51, 6.54, 23.16], [-0.01, 2.2, 24.61], [-7.11, 4.5, 25.52], [-0.01, 6.55, 6.74], [2.17, 4.37, 7.66], [-0.01, 4.36, 9.21], [2.17, 6.55, 9.22], [-0.01, 6.55, 10.74], [2.18, 4.37, 11.76], [-0.0, 6.55, 13.67], [2.18, 4.37, 14.71], [0.0, 4.37, 16.26], [2.18, 6.55, 16.26], [-0.0, 6.55, 17.8], [2.18, 4.37, 18.84], [-0.0, 6.55, 20.75], [-6.47, 8.83, 21.84], [0.02, 4.42, 23.16], [2.18, 6.56, 23.55], [0.02, 6.47, 25.11], [-6.67, 8.16, 25.55], [-4.37, 2.19, 6.74], [2.17, 8.73, 7.66], [-0.01, 8.73, 9.21], [-2.19, 2.18, 9.22], [-0.01, 10.92, 10.74], [2.18, 8.73, 11.76], [-0.0, 10.91, 13.67], [2.18, 8.73, 14.71], [0.0, 8.73, 16.26], [-2.18, 2.18, 16.26], [-0.0, 10.91, 17.8], [2.18, 8.73, 18.84], [-0.0, 10.91, 20.75], [2.1, 8.66, 21.83], [0.03, 8.73, 23.49], [-2.23, 2.22, 23.16], [-4.29, 2.23, 25.11], [2.27, 9.31, 25.53], [-5.11, 10.22, 45.1], [-2.93, 10.94, 44.42], [-4.38, 11.67, 43.47], [-3.65, 9.49, 42.57], [-4.38, 11.68, 41.69], [-2.92, 10.95, 40.8], [-5.1, 10.22, 39.92], [-2.92, 10.95, 39.02], [-4.38, 11.67, 38.05], [-3.65, 9.49, 37.33], [-4.38, 11.68, 35.49], [-3.65, 9.49, 34.77], [-5.11, 10.22, 33.8], [-2.92, 10.95, 32.9], [-5.11, 10.21, 32.02], [-3.66, 9.48, 31.13], [-5.85, 8.75, 30.24], [-3.65, 9.47, 29.33], [-5.12, 10.15, 28.45], [-4.37, 7.96, 27.7], [-8.02, 4.4, 45.1], [-5.84, 5.12, 44.42], [-7.29, 5.85, 43.47], [-6.56, 3.67, 42.57], [-7.29, 5.85, 41.69], [-5.83, 5.13, 40.8], [-8.01, 4.4, 39.92], [-5.83, 5.13, 39.02], [-7.29, 5.85, 38.05], [-6.56, 3.67, 37.33], [-7.29, 5.85, 35.49], [-6.56, 3.67, 34.77], [-8.02, 4.4, 33.8], [-5.83, 5.13, 32.9], [-8.01, 4.41, 32.02], [-6.57, 3.68, 31.13], [-4.36, 11.67, 30.26], [-6.57, 3.69, 29.33], [-7.96, 4.43, 28.36], [-3.01, 10.95, 27.68], [-6.56, 7.31, 45.1], [-4.38, 8.03, 44.42], [-5.84, 8.76, 43.47], [-5.11, 6.58, 42.57], [-5.84, 8.77, 41.69], [-4.38, 8.04, 40.8], [-6.56, 7.31, 39.92], [-4.38, 8.04, 39.02], [-5.83, 8.76, 38.05], [-5.11, 6.58, 37.33], [-5.83, 8.76, 35.49], [-5.11, 6.58, 34.77], [-6.56, 7.31, 33.8], [-4.38, 8.04, 32.9], [-6.57, 7.31, 32.02], [-5.1, 6.59, 31.14], [-7.29, 5.88, 30.22], [-5.09, 6.6, 29.38], [-6.6, 7.36, 28.35], [-5.69, 5.2, 27.75], [-2.2, 8.76, 45.1], [-0.02, 9.49, 44.42], [-1.47, 10.22, 43.47], [-0.74, 8.04, 42.57], [-1.47, 10.22, 41.69], [-0.01, 9.49, 40.8], [-2.19, 8.77, 39.92], [-0.01, 9.49, 39.02], [-1.47, 10.22, 38.05], [-0.74, 8.04, 37.33], [-1.47, 10.22, 35.49], [-0.74, 8.04, 34.77], [-2.2, 8.77, 33.8], [-0.01, 9.49, 32.9], [-2.2, 8.76, 32.03], [-0.74, 8.04, 31.13], [-2.91, 7.32, 30.24], [-0.75, 8.06, 29.33], [-2.2, 8.76, 28.35], [-1.38, 6.57, 27.68], [-5.11, 2.94, 45.1], [-2.93, 3.67, 44.42], [-4.38, 4.4, 43.47], [-3.65, 2.22, 42.57], [-4.38, 4.4, 41.69], [-2.92, 3.67, 40.8], [-5.1, 2.95, 39.92], [-2.92, 3.67, 39.02], [-4.38, 4.4, 38.05], [-3.65, 2.22, 37.33], [-4.38, 4.4, 35.49], [-3.65, 2.22, 34.77], [-5.11, 2.95, 33.8], [-2.92, 3.67, 32.9], [-5.11, 2.94, 32.03], [-3.66, 2.21, 31.14], [-1.48, 10.21, 30.24], [-3.67, 2.2, 29.38], [-5.17, 2.95, 28.45], [-0.02, 9.57, 27.69], [-3.65, 5.85, 45.1], [-1.47, 6.58, 44.42], [-2.92, 7.31, 43.47], [-2.2, 5.13, 42.57], [-2.93, 7.31, 41.69], [-1.47, 6.58, 40.8], [-3.65, 5.86, 39.92], [-1.47, 6.58, 39.02], [-2.92, 7.31, 38.05], [-2.2, 5.13, 37.33], [-2.92, 7.31, 35.49], [-2.2, 5.13, 34.77], [-3.65, 5.86, 33.8], [-1.47, 6.58, 32.9], [-3.64, 5.86, 32.03], [-2.19, 5.12, 31.13], [-4.38, 4.4, 30.27], [-2.19, 5.11, 29.33], [-3.59, 5.84, 28.45], [-3.06, 3.6, 27.75], [0.71, 7.31, 45.1], [2.9, 8.03, 44.42], [1.44, 8.76, 43.47], [2.17, 6.58, 42.57], [1.44, 8.77, 41.69], [2.9, 8.04, 40.8], [0.72, 7.31, 39.92], [2.9, 8.04, 39.02], [1.44, 8.76, 38.05], [2.17, 6.58, 37.33], [1.44, 8.76, 35.49], [2.17, 6.58, 34.77], [0.71, 7.31, 33.8], [2.9, 8.04, 32.9], [0.71, 7.32, 32.02], [2.17, 6.58, 31.15], [-0.02, 5.86, 30.25], [2.17, 6.58, 29.39], [0.72, 7.38, 28.44], [1.33, 5.26, 27.74], [-2.2, 1.49, 45.1], [-0.02, 2.21, 44.42], [-1.47, 2.94, 43.47], [-0.74, 0.76, 42.57], [-1.47, 2.94, 41.69], [-0.01, 2.22, 40.8], [-2.19, 1.49, 39.92], [-0.01, 2.22, 39.02], [-1.47, 2.94, 38.05], [-0.74, 0.76, 37.33], [-1.47, 2.94, 35.49], [-0.74, 0.76, 34.77], [-2.2, 1.49, 33.8], [-0.01, 2.22, 32.9], [-2.19, 1.49, 32.02], [-0.73, 0.76, 31.12], [1.45, 8.78, 30.24], [-0.72, 0.76, 29.31], [-2.16, 1.43, 28.35], [3.02, 7.89, 27.75], [-0.74, 4.4, 45.1], [1.44, 5.12, 44.42], [-0.01, 5.85, 43.47], [0.71, 3.67, 42.57], [-0.01, 5.85, 41.69], [1.44, 5.13, 40.8], [-0.74, 4.4, 39.92], [1.44, 5.13, 39.02], [-0.01, 5.85, 38.05], [0.71, 3.67, 37.33], [-0.01, 5.85, 35.49], [0.71, 3.67, 34.77], [-0.74, 4.4, 33.8], [1.44, 5.13, 32.9], [-0.75, 4.39, 32.02], [0.7, 3.67, 31.12], [-1.47, 2.92, 30.22], [0.69, 3.67, 29.31], [-0.79, 4.37, 28.36], [-0.01, 2.21, 27.63]], "relaxed_positions_A": [[-4.37, 6.55, 6.74], [-2.19, 4.37, 7.66], [-4.38, 4.36, 9.21], [-2.19, 6.55, 9.22], [-4.37, 6.55, 10.74], [-2.18, 4.37, 11.76], [-4.37, 6.55, 13.67], [-2.18, 4.37, 14.71], [-4.37, 4.37, 16.26], [-2.18, 6.55, 16.26], [-4.37, 6.55, 17.8], [-2.18, 4.37, 18.84], [-4.37, 6.55, 20.75], [-2.26, 4.42, 21.77], [-4.37, 4.38, 23.51], [-2.21, 6.53, 23.41], [-4.41, 6.55, 25.03], [-1.64, 4.31, 25.53], [-4.37, 10.92, 6.74], [-2.19, 8.73, 7.66], [-4.38, 8.73, 9.21], [-2.19, 10.91, 9.22], [-4.37, 10.92, 10.74], [-2.18, 8.73, 11.76], [-4.37, 10.91, 13.67], [-2.18, 8.73, 14.71], [-4.37, 8.73, 16.26], [-2.18, 10.91, 16.26], [-4.37, 10.91, 17.8], [-2.18, 8.73, 18.84], [-4.37, 10.91, 20.75], [-2.19, 8.74, 21.92], [-4.4, 8.76, 23.41], [-2.17, 10.95, 23.4], [-4.37, 10.96, 25.03], [-2.19, 8.75, 25.61], [-0.01, 2.19, 6.74], [-6.56, 4.37, 7.66], [4.35, 8.73, 9.21], [-6.56, 6.55, 9.22], [-0.01, 2.18, 10.74], [-6.55, 4.37, 11.76], [0.0, 2.18, 13.67], [-6.55, 4.37, 14.71], [0.0, 0.0, 16.26], [-6.55, 6.55, 16.26], [0.0, 2.18, 17.8], [-6.55, 4.37, 18.84], [0.0, 2.18, 20.75], [-6.48, 4.33, 21.77], [4.34, 8.69, 23.16], [-6.5, 6.54, 23.16], [-0.01, 2.19, 24.66], [-7.1, 4.45, 25.53], [-0.01, 6.55, 6.74], [2.17, 4.37, 7.66], [-0.01, 4.36, 9.21], [2.17, 6.55, 9.22], [-0.01, 6.55, 10.74], [2.18, 4.37, 11.76], [0.0, 6.55, 13.67], [2.18, 4.37, 14.71], [0.0, 4.37, 16.26], [2.18, 6.55, 16.26], [0.0, 6.55, 17.8], [2.18, 4.37, 18.84], [0.0, 6.55, 20.75], [-6.5, 8.82, 21.77], [0.01, 4.43, 23.17], [2.18, 6.56, 23.52], [0.0, 6.53, 25.03], [-6.62, 8.17, 25.56], [-4.37, 2.19, 6.74], [2.17, 8.73, 7.66], [-0.01, 8.73, 9.21], [-2.19, 2.18, 9.22], [-0.01, 10.92, 10.74], [2.18, 8.73, 11.76], [0.0, 10.91, 13.67], [2.18, 8.73, 14.71], [0.0, 8.73, 16.26], [-2.18, 2.18, 16.26], [0.0, 10.91, 17.8], [2.18, 8.73, 18.84], [0.0, 10.91, 20.75], [2.13, 8.66, 21.77], [0.02, 8.72, 23.41], [-2.24, 2.21, 23.16], [-4.34, 2.21, 25.02], [2.23, 9.3, 25.54], [-5.11, 10.21, 45.19], [-2.92, 10.94, 44.51], [-4.38, 11.67, 43.55], [-3.65, 9.49, 42.65], [-4.38, 11.67, 41.77], [-2.92, 10.94, 40.88], [-5.1, 10.22, 40.0], [-2.92, 10.94, 39.1], [-4.38, 11.67, 38.13], [-3.65, 9.49, 37.41], [-4.38, 11.67, 35.57], [-3.65, 9.49, 34.85], [-5.11, 10.22, 33.88], [-2.92, 10.94, 32.98], [-5.1, 10.21, 32.09], [-3.65, 9.48, 31.19], [-5.83, 8.75, 30.32], [-3.64, 9.47, 29.35], [-5.11, 10.14, 28.47], [-4.38, 7.96, 27.74], [-8.02, 4.39, 45.19], [-5.84, 5.12, 44.51], [-7.29, 5.85, 43.55], [-6.56, 3.67, 42.65], [-7.29, 5.85, 41.77], [-5.83, 5.12, 40.88], [-8.01, 4.4, 40.0], [-5.83, 5.12, 39.1], [-7.29, 5.85, 38.13], [-6.56, 3.67, 37.41], [-7.29, 5.85, 35.57], [-6.56, 3.67, 34.85], [-8.02, 4.39, 33.88], [-5.83, 5.12, 32.98], [-8.01, 4.4, 32.08], [-6.56, 3.67, 31.2], [-4.37, 11.67, 30.31], [-6.57, 3.68, 29.36], [-7.98, 4.42, 28.42], [-2.99, 10.96, 27.72], [-6.56, 7.3, 45.19], [-4.38, 8.03, 44.51], [-5.83, 8.76, 43.55], [-5.11, 6.58, 42.65], [-5.83, 8.76, 41.77], [-4.38, 8.03, 40.88], [-6.56, 7.31, 40.0], [-4.38, 8.03, 39.1], [-5.83, 8.76, 38.13], [-5.11, 6.58, 37.41], [-5.83, 8.76, 35.57], [-5.11, 6.58, 34.85], [-6.56, 7.3, 33.88], [-4.38, 8.03, 32.98], [-6.57, 7.3, 32.08], [-5.11, 6.58, 31.21], [-7.29, 5.85, 30.3], [-5.1, 6.59, 29.41], [-6.59, 7.34, 28.4], [-5.72, 5.18, 27.81], [-2.2, 8.76, 45.19], [-0.01, 9.48, 44.51], [-1.47, 10.21, 43.55], [-0.74, 8.03, 42.65], [-1.47, 10.21, 41.77], [-0.01, 9.49, 40.88], [-2.19, 8.76, 40.0], [-0.01, 9.49, 39.1], [-1.47, 10.21, 38.13], [-0.74, 8.03, 37.41], [-1.47, 10.21, 35.57], [-0.74, 8.03, 34.85], [-2.2, 8.76, 33.88], [-0.01, 9.49, 32.98], [-2.19, 8.76, 32.08], [-0.74, 8.04, 31.19], [-2.92, 7.31, 30.31], [-0.75, 8.05, 29.35], [-2.19, 8.76, 28.41], [-1.39, 6.56, 27.72], [-5.11, 2.94, 45.19], [-2.92, 3.66, 44.51], [-4.38, 4.39, 43.55], [-3.65, 2.21, 42.65], [-4.38, 4.39, 41.77], [-2.92, 3.67, 40.88], [-5.1, 2.94, 40.0], [-2.92, 3.67, 39.1], [-4.38, 4.39, 38.13], [-3.65, 2.21, 37.41], [-4.38, 4.39, 35.57], [-3.65, 2.21, 34.85], [-5.11, 2.94, 33.88], [-2.92, 3.67, 32.98], [-5.11, 2.94, 32.09], [-3.65, 2.21, 31.21], [-1.47, 10.21, 30.31], [-3.65, 2.2, 29.41], [-5.17, 2.94, 28.47], [-0.01, 9.56, 27.74], [-3.65, 5.85, 45.19], [-1.47, 6.57, 44.51], [-2.92, 7.3, 43.55], [-2.2, 5.12, 42.65], [-2.92, 7.3, 41.77], [-1.47, 6.58, 40.88], [-3.65, 5.85, 40.0], [-1.47, 6.58, 39.1], [-2.92, 7.3, 38.13], [-2.2, 5.12, 37.41], [-2.92, 7.3, 35.57], [-2.2, 5.12, 34.85], [-3.65, 5.85, 33.88], [-1.47, 6.58, 32.98], [-3.64, 5.85, 32.09], [-2.19, 5.12, 31.2], [-4.38, 4.4, 30.33], [-2.18, 5.11, 29.36], [-3.59, 5.85, 28.48], [-3.03, 3.62, 27.81], [0.71, 7.3, 45.19], [2.9, 8.03, 44.51], [1.44, 8.76, 43.55], [2.17, 6.58, 42.65], [1.44, 8.76, 41.77], [2.9, 8.03, 40.88], [0.72, 7.31, 40.0], [2.9, 8.03, 39.1], [1.44, 8.76, 38.13], [2.17, 6.58, 37.41], [1.44, 8.76, 35.57], [2.17, 6.58, 34.85], [0.71, 7.3, 33.88], [2.9, 8.03, 32.98], [0.71, 7.31, 32.09], [2.17, 6.58, 31.21], [-0.01, 5.85, 30.31], [2.17, 6.58, 29.42], [0.72, 7.38, 28.47], [1.36, 5.24, 27.81], [-2.2, 1.48, 45.19], [-0.01, 2.21, 44.51], [-1.47, 2.94, 43.55], [-0.74, 0.76, 42.65], [-1.47, 2.94, 41.77], [-0.01, 2.21, 40.88], [-2.19, 1.49, 40.0], [-0.01, 2.21, 39.1], [-1.47, 2.94, 38.13], [-0.74, 0.76, 37.41], [-1.47, 2.94, 35.57], [-0.74, 0.76, 34.85], [-2.2, 1.48, 33.88], [-0.01, 2.21, 32.98], [-2.19, 1.49, 32.08], [-0.74, 0.76, 31.19], [1.44, 8.77, 30.32], [-0.73, 0.75, 29.34], [-2.17, 1.45, 28.4], [2.99, 7.91, 27.81], [-0.74, 4.39, 45.19], [1.44, 5.12, 44.51], [-0.01, 5.85, 43.55], [0.71, 3.67, 42.65], [-0.01, 5.85, 41.77], [1.44, 5.12, 40.88], [-0.74, 4.4, 40.0], [1.44, 5.12, 39.1], [-0.01, 5.85, 38.13], [0.72, 3.67, 37.41], [-0.01, 5.85, 35.57], [0.71, 3.67, 34.85], [-0.74, 4.39, 33.88], [1.44, 5.12, 32.98], [-0.74, 4.39, 32.08], [0.71, 3.67, 31.19], [-1.46, 2.94, 30.3], [0.7, 3.67, 29.33], [-0.78, 4.37, 28.42], [-0.01, 2.21, 27.67]], "largest_force_eV_per_A": 0.044}, "notes_on_the_results": {"warnings": ["The Fermi level has reached r²SCAN's own conduction band, whose carriers hold it back, so the barriers are less sure. The edges are read just behind the relaxed atoms.", "A negative barrier's size isn't reliable, since the edges were corrected after the charge had settled, and the k-mesh misses the band's extremum. It means that there is little or no barrier, and that the other is about the gap."]}, "run_times": ["structure search with the learned potential PET-MAD and D3 (270 atoms): 430 s on 16 vCPUs (AMD EPYC).", "r²SCAN+rVV10 potentials and edges of a bulk crystal in our DFT code (6 atoms): 4 s on 16 vCPUs (AMD EPYC).", "HSE06 band edges of a bulk crystal in our DFT code (6 atoms): 12 s on 16 vCPUs (AMD EPYC).", "r²SCAN+rVV10 relaxation of a slab in our DFT code, 2 runs (90 to 270 atoms): 59 to 1,093 s each on 16 vCPUs (AMD EPYC).", "r²SCAN+rVV10 single point of a slab in our DFT code (270 atoms): 852 s on 60 vCPUs (Intel Xeon).", "r²SCAN+rVV10 single point of a slab in our DFT code (90 atoms): 113 s on 16 vCPUs (Intel Xeon).", "r²SCAN+rVV10 relaxation of a slab in our DFT code (180 atoms): 1,157 s on 16 vCPUs (Intel Xeon).", "r²SCAN+rVV10 single point of a slab in our DFT code (180 atoms): 1,448 s on 16 vCPUs (Intel Xeon)."]}